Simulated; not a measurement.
{"film": "amorphous In–Ga–Zn oxide (In:Ga:Zn = 5:1:3)", "defect": "one added Cl", "method": "Plane-wave PAW DFT in our DFT code, at the one k-point (¼, ¼, ¼) and at the film's own fixed lattice. r²SCAN found the structures, with the middle of a smooth cutoff at 330 eV in the searches and then at 540 eV. HSE06, DD-PBE0 and HISS are single points at those structures, at 510 eV. DD-PBE0 has 1/ε∞ = 0.255 of exact exchange, by the film's calculated ε∞, and HISS is a double range-separated hybrid. An even number of electrons was relaxed without spin, and then tested for a lower magnetic state in r²SCAN, but not in the hybrids. \"HSE06, relaxed\" is no single point, but has each structure converged again in HSE06. At each charge DFT relaxed starting structures about the site. Where a first round of those gave a form of the wanted sort, with an even number of electrons, a learned potential proposed more. The lowest form of that sort was taken, which needn't be the lowest in the cell. Where hops were searched, it then settled, step by step, into any lower minimum that it reaches with its charge kept, either over less than 0.2 eV or, if that minimum is no hop away, by a way no higher than its lowest hop. The film wasn't annealed about it. Only the ion Cl⁻ was searched, between the film's atoms or in the place of an O that it pushes out. The first starts lay within about 3.5 Å of the chosen O, and were followed wherever they relaxed to. A hop moves the defect by over 1.5 Å, or changes which anions are bonded to each other. It keeps its charge all the way, and in r²SCAN has a barrier back of at least 0.15 eV. Ways on which the charge leaves for a band weren't aimed at, and don't count. A move of under 2.5 Å counts only if the ion both loses a metal and gains one. Changing places with an O was hardly searched. A hop may only cross the void that it's in, and leaving that can take several times as much, so the lowest doesn't show how mobile it is. A hop's barrier is r²SCAN's highest saddle over the start, with no zero-point energy or correction for images. Where it has several, those within 0.1 eV of that one were tested too, and some lower ones, as where its prefactor is large. Its rate adds the waiting time over any of them that lengthens the wait by a quarter or more in some method. An untested one may still be the slowest. A rate is along that one way, and counts no time in any minimum but the start. A hop's end may fall further. A single hop may be undone, so these aren't the activation energies of diffusion. Rates are from harmonic transition-state theory with quantum modes and no thermal expansion, times Skodje and Truhlar's tunnelling factor for a parabolic barrier. A prefactor is one saddle's rate divided by exp(−barrier/kT), so it includes the zero-point energy, which the barrier leaves out. Every method's rate has r²SCAN's prefactor, in which any other mode within 15 cm⁻¹ of zero counts as 15. A hop is a site's lowest of its sort in r²SCAN, even where the defect would sooner ionise. A site has no value where none of that sort was converged, and may have none where its search suggests a lower one, so those that have one needn't be typical. Nor has it one in a method in which the hop is shallow, with a filled level at its start or a counted saddle over the conduction edge or within 0.3 eV of it. Of a site's hops that end with the same sort of bonds among anions, only the lowest counts, and none does where a lower way was left unjoined. Two sites that lead to one form and hop count once. Each quantity is over the sites that have it in all the methods shown, if there are at least four, and a method that lacks over a fifth of its sites isn't shown. Any groups are by the metals about the defect's anion at the start.", "film's_making": "The film is modelled by 6 cubic, periodic and stoichiometric cells of 168 atoms, with no surface and no hydrogen of their own. A learned potential cooled each from a melt, at 10 K/ps from 1,900 to 700 K, at no pressure. 2 more of this film's cells were dropped for beginning to crystallise. r²SCAN relaxed the cells to zero pressure, though a cube keeps a shear stress of about 1 GPa, and aged them: it put a vacancy (neutral, and +2) or a proton at each O, or a hydride beside each metal atom, relaxed, undid that and relaxed again, and kept any form that was over 0.04 eV lower with no O–O or metal–metal bond. A wider search can still find lower ones. A sputtered or ALD film isn't made so, and its structure may differ.", "known_errors": {"hops": "At 14 sites of seven such defects in two compositions, r²SCAN's search was repeated with about twice the starts and paths. Two, of F and Cl in an O's place, found lower starts and hadn't ended. Of the others' 14 lowest barriers, eight stayed within 0.05 eV, and six fell, by 3 to 23%, so a lower hop is often missed. Converged again in cells four times as large, in r²SCAN at the lower cutoff, 13 barriers moved by 0.06 eV (root mean square; 4% of their mean), and one of them by about 20%. Another, which moves 26 atoms, didn't converge there. At the same structures, 94 r²SCAN barriers, none of them O₂'s, differed in VASP by 0.05 eV (root mean square; 4% of their mean), and the oxide ion's by 9%. Against the RPA at the same structures, 131 barriers of F, Cl, N₂ and the oxide ion differed by 8% in r²SCAN, 4% in HSE06, 5% in DD-PBE0 and 14% in HISS (root mean squares, over their mean of 1.3 eV). These defects' prefactors weren't tested, and nor was the harmonic approximation."}, "lab_check": {"hops": "We know of no measured barrier or rate that is surely this defect's, so these values are unchecked."}, "density_g/cm³": 6.31, "sites": "6 in 6 cells, each an O that was chosen at random, apart from its cell's others", "sites_at_which_a_hop_was_found,_by_charge": {"−1": 6}, "the barrier of the lowest hop found at charge −1 (Cl moves to another place), in eV": {"sites": 5, "mean": {"r²SCAN": 1.5, "HSE06": 1.62, "DD-PBE0": 1.63, "HISS": 1.77, "HSE06, relaxed": 1.63}, "standard_deviation": {"r²SCAN": 0.81, "HSE06": 0.82, "DD-PBE0": 0.82, "HISS": 0.86, "HSE06, relaxed": 0.81}, "least": {"r²SCAN": 0.75, "HSE06": 0.89, "DD-PBE0": 0.9, "HISS": 1.06, "HSE06, relaxed": 0.92}, "most": {"r²SCAN": 2.88, "HSE06": 3.03, "DD-PBE0": 3.03, "HISS": 3.16, "HSE06, relaxed": 3.02}}, "log10 of the rate per second of the lowest hop found at charge −1 (Cl moves to another place), at 100 °C": {"sites": 5, "mean": {"r²SCAN": -6.5, "HSE06": -8.1, "DD-PBE0": -8.2, "HISS": -10.2, "HSE06, relaxed": -8.2}, "standard_deviation": {"r²SCAN": 11.1, "HSE06": 11.2, "DD-PBE0": 11.1, "HISS": 11.4, "HSE06, relaxed": 11.0}}, "log10 of the rate per second of the lowest hop found at charge −1 (Cl moves to another place), at 250 °C": {"sites": 5, "mean": {"r²SCAN": -0.8, "HSE06": -1.9, "DD-PBE0": -2.0, "HISS": -3.3, "HSE06, relaxed": -2.0}, "standard_deviation": {"r²SCAN": 8.0, "HSE06": 8.0, "DD-PBE0": 7.9, "HISS": 8.1, "HSE06, relaxed": 7.9}}, "log10 of the rate per second of the lowest hop found at charge −1 (Cl moves to another place), at 400 °C": {"sites": 5, "mean": {"r²SCAN": 2.4, "HSE06": 1.6, "DD-PBE0": 1.5, "HISS": 0.4, "HSE06, relaxed": 1.5}, "standard_deviation": {"r²SCAN": 6.2, "HSE06": 6.2, "DD-PBE0": 6.2, "HISS": 6.2, "HSE06, relaxed": 6.1}}}